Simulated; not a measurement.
{"property": "segregation of a dopant, solute or vacancy to a planar fault", "host": "Ge", "host_structure": "diamond-cubic", "fault": "extrinsic stacking fault on (1 1 1)", "guest": "interstitial Fe, neutral", "series": ["Interstitials at the extrinsic stacking fault on (1 1 1) in diamond-cubic Ge"], "definition": "A segregation energy is that of the cell with the guest at a site, less that with it at the reference, 10.3 Å from the fault's middle. A negative one means that the fault binds the guest. The record is for this charge alone, which needn't be the stable one.", "method": "r²SCAN in VASP 6.6.1, with plane waves and PAW, in a fixed periodic cell of 168 sites, in which the faults lie 23 Å apart and the guest 13.9 Å from its images. The learned potential PET-MAD, which knows no charge, relaxed 16 starts, in the empty spheres and bonds near the fault and far from it. r²SCAN relaxed every atom from 11 starts, among them the potential's lowest forms, shaken and without symmetry. It took the PAW files Ge and Fe, and our own optimiser moved the atoms. Any Bader charges are critic2's, on VASP's grid, and any moments are within the PAW spheres. The plane waves had a cutoff of 350 eV, with Gaussian smearing of 0.01 eV, and energies are taken to zero width. The k-mesh was 2×2×1, shifted off Γ. Each final structure was run with and without spin, unless it had closed shells and a gap of over 0.4 eV, and the lower state kept. HSE06 and PBEsol repeated the main sites as single points on r²SCAN's structures, at 350 and 350 eV. The structures were scaled by 1.004 for PBEsol, which brings the pure host to that functional's own volume. HSE06 began from r²SCAN's spin, at the one k-point (¼, ¼, ¼) and with a coarser grid for the orbitals, and its energies add r²SCAN's change from those to its own mesh and grid. There is no spin–orbit coupling, and no vibration or temperature. Neighbours are listed out to 3.00 Å, or to 1.22 times the nearest one's distance if that is more. The clean fault's and the perfect crystal's values are from smaller cells, with their own meshes and cutoffs.", "known_errors": "No segregation energy has been checked against a measurement. Wider or longer cells moved ten guests' energies by 0.003 eV (3%) on average, and at most by 0.019. A search with about three times the starts, and harder shakes, changed one of 32 cases drawn at random by over 0.01 eV: an interstitial H, by 0.08. None of those guests had a lone pair. Any checks and tests that are quoted were made in another program, our DFT code, on like cells. On 33 cases in semiconductors, the two programs' segregation energies differed on average by 0.005 eV (2%) in r²SCAN and 0.004 (2%) in HSE06, and at most by 0.04 of 1.5 eV.", "segregation_energy_on_the_lowest_site_found_in_or_beside_the_fault_eV": {"r2SCAN": -0.135, "HSE06": -0.04, "PBEsol": -0.169}, "agreement": "The methods agree on the sign. They span 0.129, or 112% of their mean size.", "sites": [{"height_ang": 0.0, "segregation_energy_eV": {"r2SCAN": 0.122}, "r2SCAN": {"neighbours_ang": "1 Ge at 2.374, 1 Ge at 2.383, 2 Ge at 2.461, 2 Ge at 2.468", "bader_charge_e": 0.2, "moment_muB": 2.09, "gap_on_a_mesh_that_misses_the_band_edges_eV": 0.31}}, {"height_ang": -0.46, "segregation_energy_eV": {"r2SCAN": -0.021, "HSE06": -0.018, "PBEsol": -0.019}, "r2SCAN": {"neighbours_ang": "3 Ge at 2.475, 1 Ge at 2.520, 1 Ge at 2.849, 2 Ge at 2.854, 3 Ge at 2.892", "bader_charge_e": 0.3, "moment_muB": 2.28, "gap_on_a_mesh_that_misses_the_band_edges_eV": 0.4}}, {"height_ang": -1.62, "segregation_energy_eV": {"r2SCAN": 0.008}, "r2SCAN": {"neighbours_ang": "1 Ge at 2.367, 1 Ge at 2.390, 2 Ge at 2.457, 2 Ge at 2.466", "bader_charge_e": 0.2, "moment_muB": 2.08, "gap_on_a_mesh_that_misses_the_band_edges_eV": 0.37}}, {"height_ang": -3.29, "segregation_energy_eV": {"r2SCAN": -0.135, "HSE06": -0.04, "PBEsol": -0.169}, "r2SCAN": {"neighbours_ang": "2 Ge at 2.288, 1 Ge at 2.486, 2 Ge at 2.494, 1 Ge at 2.498", "bader_charge_e": 0.2, "moment_muB": 1.96, "gap_on_a_mesh_that_misses_the_band_edges_eV": 0.67}}, {"height_ang": -9.86, "segregation_energy_eV": {"r2SCAN": 0.164}, "r2SCAN": {"neighbours_ang": "1 Ge at 2.373, 1 Ge at 2.382, 2 Ge at 2.460, 2 Ge at 2.466", "bader_charge_e": 0.2, "moment_muB": 2.06, "gap_on_a_mesh_that_misses_the_band_edges_eV": 0.34}}, {"height_ang": -10.27, "role": "the reference", "stands_at_eV": 0.0, "r2SCAN": {"neighbours_ang": "4 Ge at 2.484, 6 Ge at 2.870", "bader_charge_e": 0.3, "moment_muB": 2.24, "gap_on_a_mesh_that_misses_the_band_edges_eV": 0.46}}, {"height_ang": 11.21, "segregation_energy_eV": {"r2SCAN": 0.196}, "r2SCAN": {"neighbours_ang": "1 Ge at 2.421, 2 Ge at 2.433, 1 Ge at 2.466, 1 Ge at 2.471, 1 Ge at 2.477", "bader_charge_e": 0.2, "moment_muB": 2.17, "gap_on_a_mesh_that_misses_the_band_edges_eV": 0.52}}, {"height_ang": 11.5, "segregation_energy_eV": {"r2SCAN": 0.149}, "r2SCAN": {"neighbours_ang": "1 Ge at 2.374, 1 Ge at 2.382, 1 Ge at 2.452, 1 Ge at 2.458, 2 Ge at 2.467", "bader_charge_e": 0.2, "moment_muB": 2.06, "gap_on_a_mesh_that_misses_the_band_edges_eV": 0.33}}], "relaxation_volume_at_the_reference_from_the_cell's_pressure_r2SCAN_ang3": 5.2, "clean_fault_r2SCAN": {"energy_mJ_per_m2": 71.8, "expansion_along_the_normal_ang": 0.043, "volume_for_each_site_ang3": 22.95}, "perfect_crystal_r2SCAN": {"space_group": "Fd-3m (227)", "unstrained_cell_to_which_the_indices_refer": {"a_ang": 5.68, "b_ang": 5.68, "c_ang": 5.68, "alpha": 90.0, "beta": 90.0, "gamma": 90.0}, "bulk_modulus_at_fixed_shape_and_sites_GPa": 73, "unstrained_gap_on_its_own_denser_mesh_eV": 0.37}, "structures_r2SCAN": {"about": "The atoms are those nearest the guest, in Å from it, with z along the fault's normal.", "cell_ang": [[12.049, -6.957, 0.0], [0.0, 13.913, 0.0], [0.0, 0.0, 22.998]], "at_a_height_of_-3.29_ang": ["Fe 0.000 0.000 0.000", "Ge 0.005 0.727 -2.168", "Ge -0.001 0.719 2.174", "Ge -2.077 -0.582 -1.235", "Ge 2.084 -0.583 -1.238", "Ge 2.081 -0.585 1.248", "Ge -2.080 -0.586 1.252", "Ge 0.002 2.996 1.255", "Ge 0.004 3.002 -1.246", "Ge -2.017 -2.877 -2.068", "Ge 2.021 -2.878 -2.069", "Ge -2.018 -2.881 2.080", "Ge 2.021 -2.881 2.078", "Ge 0.002 -4.008 -1.236", "Ge 0.002 -4.010 1.246"], "at_the_reference": ["Fe 0.000 0.000 0.000", "Ge 2.027 1.171 -0.827", "Ge 0.001 -2.342 -0.827", "Ge 0.001 0.001 2.485", "Ge -2.029 1.173 -0.827", "Ge -2.028 -1.170 -1.654", "Ge 0.000 -2.343 1.658", "Ge 2.030 -1.173 -1.656", "Ge 2.029 1.171 1.659", "Ge -2.029 1.172 1.659", "Ge -0.002 2.345 -1.655"]}, "run_times": ["r²SCAN relaxation of the perfect crystal, in VASP (2 atoms): 169 s on 16 vCPUs (AMD EPYC).", "r²SCAN relaxation of a fault, with single points of it and of the perfect crystal, in VASP (14 atoms): 325 s on 32 vCPUs (AMD EPYC).", "a search of a guest's sites and forms on the learned potential PET-MAD (168 atoms): 118 s on 16 vCPUs (AMD EPYC).", "r²SCAN runs of the wide cell without a guest, in VASP, 2 runs (168 atoms): 420 to 1,621 s each on 32 vCPUs (AMD EPYC).", "r²SCAN relaxation and single point of a guest at one site, in VASP, 11 runs (169 atoms): 4,078 to 14,524 s each on 32 vCPUs (AMD EPYC, Intel Xeon).", "HSE06 single points on r²SCAN's structures, in VASP, 3 runs (169 atoms): 4,051 to 4,701 s each on 32 vCPUs (AMD EPYC).", "PBEsol search for the perfect crystal's volume, in VASP (2 atoms): 15 s on 16 vCPUs (AMD EPYC).", "PBEsol single points on r²SCAN's structures, in VASP, 3 runs (169 atoms): 1,147 to 1,394 s each on 32 vCPUs (AMD EPYC, Intel Xeon)."]}